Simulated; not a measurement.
{"formula": "Pd7GeP2", "space_group": "I4/mmm", "property": "Bader charges", "method": {"name": "r²SCAN, with Bader's analysis of the density", "program": "our DFT code", "known_error": "In our tests on over 100 crystals, our DFT code's and VASP's mean charges of an element differed by 0.01 e in the median, and by about 0.3 e at most, in perchlorates, where our DFT code's match a calculation with all the electrons."}, "notes": ["Sites are numbered by element in the order of the structure's list, and are given only where an element's atoms differ by 0.05 e or more.", "A Bader charge is not an oxidation state: in a salt it's usually smaller, and in an alloy it also counts how the atoms share the space.", "Our own script averages the atoms' charges, and gives any maximum of the density on a bond between two like atoms of a non-metal or metalloid to those atoms.", "Electrons between the atoms, as in an electride, count as an atom's unless the density has a maximum there."], "values": {"mean_charges_e": {"Pd": -0.06, "Ge": 0.4, "P": 0.02}, "charges_of_unlike_sites_e": {"Pd1": -0.21, "Pd2": 0.04, "Pd3": -0.08}, "mean_basin_volumes_Å3": {"Pd": 15.8, "Ge": 14.5, "P": 12.7}}, "structure": {"cell": {"a": 3.932, "c": 19.47}, "sites": [["Pd", "2a", 0, 0, 0], ["Pd", "4d", 0, 0.5, 0.25], ["Pd", "8g", 0, 0.5, 0.1032], ["Ge", "2b", 0, 0, 0.5], ["P", "4e", 0, 0, 0.1723]], "relaxed_in": "r²SCAN", "starting_structure": "a guess, made by putting other elements into a known structure and scaling its cell"}, "ground_state": {"method": "r²SCAN", "program": "our DFT code", "energy_above_hull_meV_per_atom": 63, "magnetic_order": "none"}, "run_times": {"this_property": ["Our DFT code, r²SCAN single point with Bader charges (10 atoms, 675 k-points): 20 s on 4 vCPUs (AMD EPYC)."]}}